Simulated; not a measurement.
{"property": "how strain changes a point defect's energies", "host": "polar Hf0.5Zr0.5O2 with its cations ordered", "formula": "HfZrO4", "defect": "Ga on a site of Hf paired with an interstitial H", "symbol": "Ga_Hf–H_i", "method": "Plane-wave PAW DFT, in a supercell of 144 sites with one k-point away from Γ, Gaussian smearing of 0.01 eV and no symmetry, at 0 K and without vibrations, dispersion or spin–orbit coupling. Each charge starts from its own lowest site, structure and spin, which a search of many sites, rebonded shapes and random moves had found in r²SCAN and HSE06, without strain and with an older build. HSE06 relaxed the atoms to 0.005 eV/Å without strain, and to 0.01 at each strain of the series. DD-r²SCAN and r²SCAN each moved the atoms again, without strain. Each method has its own lattice and elastic constants, and its cutoff's middle is 510 eV in HSE06, 570 eV in DD-r²SCAN and 570 eV in r²SCAN. DD-r²SCAN is a dielectric-dependent global hybrid on r²SCAN, whose 20.5% of exact exchange is the inverse of r²SCAN's optical permittivity. Each relaxed cell was searched for lower electronic states. A strained one starts from the unstrained structure and magnetic order, so another form may come lower under strain. Dipoles come from the stress less the perfect supercell's, averaged over the defect's own symmetry. Charged formation energies have Kumagai and Oba's correction, with r²SCAN's static permittivity and its slope in the strain. Their dipoles take the band edge's own slope, in place of the program's estimated offset.", "known_error": "Against measurements, and as a share of their mean size, HSE06 missed the volumes of 12 dopants in Si, Ge, GaAs and diamond by 20% on average, the pressure shifts of 16 levels in Si, Ge, GaAs and InP by 19%, and the traceless dipoles of 6 defects in Si and diamond by 26%, with every clear sign right. Most of those levels' shifts are largely the band's own. No other host was checked, and so no oxide or nitride.", "definitions": "Strain and stress are positive in tension. The conventional cell's a lies along x and its b in the plane of x and y, and tensors are listed as xx, yy, zz, yz, xz and xy. The elastic dipole is minus the formation energy's slope in the strain, with the atoms' chemical potentials fixed. The relaxation volume is that energy's slope in the pressure, where 1 Å³ is 6.24 meV/GPa. It's the crystal's change of volume at a fixed number of sites. An atom's listed neighbours are only its nearest, and may leave out bonds that are over about a tenth longer. A charged defect's values depend on where its electrons go, and have the Fermi level tied to the valence band's top unless they name the conduction band. Where a strain splits either edge, dipoles and slopes take its mean, while the series takes the highest valence state and the lowest conduction one. Under biaxial strain the crystal is a film on the named plane with a free face, and under uniaxial stress a bar along the named direction with free sides, both by linear elasticity. The values hold only for the printed form and its copies under the host's symmetry. Any form on an unlike site or along an unlike bond wasn't strained, though it can lie close in energy and have slopes of the other sign.", "notes": ["By the search it can also take the charge +1, at which it wasn't strained."], "host_crystal": {"space_group": "Pc", "a_b_c_Å": {"HSE06": [5.256, 5.046, 5.072], "DD-r²SCAN": [5.242, 5.034, 5.059], "r²SCAN": [5.265, 5.051, 5.078]}, "β_in_HSE06_degrees": 90.2, "volume_per_atom_Å3": {"HSE06": 11.21, "DD-r²SCAN": 11.13, "r²SCAN": 11.25}, "bulk_modulus_GPa": {"HSE06": 215, "DD-r²SCAN": 227, "r²SCAN": 214}, "elastic_constants_in_HSE06_GPa": {"C11": 370, "C12": 141, "C13": 105, "C22": 415, "C23": 132, "C25": 3, "C33": 406, "C35": 3, "C44": 95, "C46": -2, "C55": 88, "C66": 130}, "band_gap_eV": {"HSE06": 5.63, "DD-r²SCAN": 6.36, "r²SCAN": 4.47}, "gap_under_pressure_meV_per_GPa": {"HSE06": 10.9, "DD-r²SCAN": 13.5, "r²SCAN": 13.0}, "dipole_to_add_per_unit_charge_for_the_conduction_band_in_HSE06_eV": [-0.3, 3.6, 4.3, 0.0, 0.6, 0.0]}, "states": [{"charge": 0, "net_spin_μB": 0, "structure_in_HSE06": {"point_group_within_0.1_Å": "1", "in_words": "One Ga has 6 O at 1.95 to 2.08 Å and 1 H at 2.20 Å, and lies 0.38 Å from a site of Hf, which in the perfect crystal has 7 neighbours at a mean 2.15 Å. One H lies between the sites, with 1 O at 0.97 Å.", "nearest_atoms_Å": ["H -0.88 -0.34 -0.55", "Ga 0.89 0.34 0.57", "O -0.27 -1.06 -0.34", "O 1.16 -0.67 2.21", "O 2.35 -0.66 -0.34", "O 1.92 1.68 1.65", "O -0.68 1.30 1.48", "O 1.59 1.66 -0.86"]}, "Bader_charges_and_volumes_in_HSE06": "Ga +2.04 e and 7.2 Å³; H +0.60 e and 1.3 Å³; the perfect host's Hf +2.78 e and 9.7 Å³; the perfect host's O -1.38 e and 11.9 Å³; the perfect host's Zr +2.74 e and 9.8 Å³", "elastic_dipole_eV": {"HSE06": [5.1, -3.9, 2.5, -2.6, 4.9, 0.2], "DD-r²SCAN": [4.7, -4.3, 2.1, -2.7, 5.1, 0.3], "r²SCAN": [5.0, -3.6, 2.5, -2.4, 4.8, 0.2]}, "relaxation_volume_Å3": {"HSE06": 1.2, "DD-r²SCAN": 0.8, "r²SCAN": 1.2}, "slopes_of_the_formation_energy": {"meV_per_%_of_biaxial_strain": {"(0 0 1)": {"HSE06": 4, "DD-r²SCAN": 9, "r²SCAN": 1}}, "meV_per_%_of_strain_under_uniaxial_stress": {"[1 0 0]": {"HSE06": -59, "DD-r²SCAN": -57, "r²SCAN": -58}}}}, {"charge": -2, "net_spin_μB": 0, "structure_in_HSE06": {"point_group_within_0.1_Å": "1", "in_words": "One Ga has 5 O at 1.95 to 2.08 Å and 1 O at 2.29 Å, and lies 0.17 Å from a site of Hf, which in the perfect crystal has 7 neighbours at a mean 2.15 Å. One H lies between the sites, with 1 Zr at 1.95 Å, 1 Hf at 1.98 Å, 2 O at 2.12 to 2.13 Å, 2 O at 2.29 to 2.31 Å and 1 Hf at 2.48 Å. One O has 1 Ga at 1.95 Å, 1 H at 2.13 Å, 1 Zr at 2.14 Å, 1 Hf at 2.28 Å and 1 Zr at 2.60 Å, and lies 0.55 Å from a site of O, which in the perfect crystal has 3 neighbours at a mean 2.11 Å. The host's other largest moves are O by 0.39 Å.", "nearest_atoms_Å": ["O -0.54 0.07 -0.89", "H -0.03 -1.28 0.67", "Ga 0.58 1.21 0.24", "Zr 0.15 -1.40 2.61", "Hf -1.97 -1.31 0.24", "O 1.03 0.35 1.97", "O 2.19 0.27 -0.58", "O -0.82 2.27 1.28", "O 1.44 2.60 -1.05", "O -1.00 -2.97 1.51", "Zr 0.17 -1.28 -2.39", "O 1.80 -2.43 1.43", "O 1.79 2.71 1.47", "O -1.66 -0.41 2.06", "Hf 0.49 -3.66 0.17", "Zr -2.39 1.25 -2.28", "O -1.30 2.60 -1.28"]}, "Bader_charges_and_volumes_in_HSE06": "Ga +2.02 e and 7.6 Å³; H -0.51 e and 5.2 Å³; O -1.35 e and 12.0 Å³", "elastic_dipole_eV": {"HSE06": [0.3, 7.9, 5.7, -1.5, -0.1, 0.1], "DD-r²SCAN": [-0.1, 8.2, 5.9, -1.7, -0.4, 0.0], "r²SCAN": [0.2, 8.2, 6.1, -1.5, -0.4, -0.1]}, "relaxation_volume_Å3": {"HSE06": 3.2, "DD-r²SCAN": 3.1, "r²SCAN": 3.4}, "relaxation_volume_with_the_Fermi_level_at_the_conduction_band_Å3": {"HSE06": -0.3, "DD-r²SCAN": -1.2, "r²SCAN": -0.7}, "slopes_of_the_formation_energy": {"meV_per_%_of_biaxial_strain": {"(0 0 1)": {"HSE06": -48, "DD-r²SCAN": -45, "r²SCAN": -47}}, "meV_per_%_of_strain_under_uniaxial_stress": {"[1 0 0]": {"HSE06": 29, "DD-r²SCAN": 36, "r²SCAN": 33}}}}], "levels": [{"transition": "(0/-2)", "above_the_valence_band_eV": {"HSE06": 4.32, "DD-r²SCAN": 4.7, "r²SCAN": 3.48}, "growth_of_its_distance_from_the_valence_band_meV_per_GPa": {"HSE06": 6, "DD-r²SCAN": 7, "r²SCAN": 7}, "growth_of_its_distance_from_the_conduction_band_meV_per_GPa": {"HSE06": 5, "DD-r²SCAN": 6, "r²SCAN": 6}}], "agreement_of_the_methods": "Each of the defect's volumes and slopes has 3 methods. Of the 9 that aren't close to zero, they agree on every sign, and their range is a median 19% of the largest size. They agree on the order of the charges' volumes.", "series_in_HSE06": {"hydrostatic_pressure": {"volume_change_%": [-1.5, 0.0, 1.5], "pressure_GPa": [3.38, 0.0, -3.06], "band_gap_eV": [5.668, 5.627, 5.598], "charge_0": {"change_in_formation_energy_meV": [18, 0, -29], "mean_distance_from_Ga_to_its_6_nearest_O_Å": [2.011, 2.017, 2.022], "mean_distance_from_H_to_its_1_nearest_O_Å": [0.974, 0.972, 0.971]}, "charge_-2": {"change_in_formation_energy_meV": [62, 0, -63], "mean_distance_from_Ga_to_its_5_nearest_O_Å": [2.019, 2.021, 2.024], "mean_distance_from_H_to_its_1_nearest_Zr_Å": [1.944, 1.95, 1.956]}, "(0/-2)_above_the_valence_band_eV": [4.339, 4.3]}, "biaxial_strain_on_(0 0 1)": {"strain_%": [-2.0, -1.0, 0.0, 1.0, 2.0], "stress_GPa": [-10.21, -4.89, 0.0, 8.01], "volume_change_per_unit_strain": 1.42, "band_gap_eV": [5.648, 5.638, 5.627, 5.625, 5.643], "rise_of_the_valence_top_beyond_its_mean_slope_meV": [0, -1, 0, -4, -19], "charge_0": {"change_in_formation_energy_meV": [-56, -16, 0, -10, -47], "mean_distance_from_Ga_to_its_6_nearest_O_Å": [2.009, 2.013, 2.017, 2.021, 2.024], "mean_distance_from_H_to_its_1_nearest_O_Å": [0.979, 0.975, 0.972, 0.97, 0.968]}, "charge_-2": {"change_in_formation_energy_meV": [20, 31, 0, -60, -146], "mean_distance_from_Ga_to_its_5_nearest_O_Å": [2.03, 2.025, 2.021, 2.018, 2.016], "mean_distance_from_H_to_its_1_nearest_Zr_Å": [1.975, 1.961, 1.95, 1.942, 1.936]}}, "uniaxial_stress_along_[1 0 0]": {"strain_%": [-1.0, 0.0, 1.0], "stress_GPa": [-3.24, 0.0, 2.98], "volume_change_per_unit_strain": 0.55, "band_gap_eV": [5.607, 5.627, 5.648], "charge_0": {"change_in_formation_energy_meV": [53, 0, -65], "mean_distance_from_Ga_to_its_6_nearest_O_Å": [2.016, 2.017, 2.017], "mean_distance_from_H_to_its_1_nearest_O_Å": [0.971, 0.972, 0.974]}, "charge_-2": {"change_in_formation_energy_meV": [-38, 0, 22], "mean_distance_from_Ga_to_its_5_nearest_O_Å": [2.022, 2.021, 2.02], "mean_distance_from_H_to_its_1_nearest_Zr_Å": [1.952, 1.95, 1.947]}}}, "run_times": ["HSE06 relaxation and search for lower states of the perfect supercell, in the DFT code (144 atoms): 38 s on one H100.", "HSE06 relaxation and search for lower states, in the DFT code, 2 runs (145 atoms): 39 to 40 s each on one H100.", "HSE06 relaxations and searches for lower states under strain of the perfect supercell, in the DFT code, 2 runs (144 atoms): 71 to 140 s each on one H200.", "HSE06 relaxations and searches for lower states under strain of the perfect supercell, in the DFT code (144 atoms): 72 s on one H100.", "HSE06 relaxations and searches for lower states under strain, in the DFT code, 2 runs (145 atoms): 261 to 264 s each on one H100.", "DD-r²SCAN relaxation and search for lower states of the perfect supercell, in the DFT code (144 atoms): 51 s on one H100.", "DD-r²SCAN relaxation and search for lower states, in the DFT code, 2 runs (145 atoms): 50 to 51 s each on one H100.", "r²SCAN relaxation and search for lower states of the perfect supercell, in the DFT code (144 atoms): 185 s on 8 vCPUs (AMD EPYC).", "r²SCAN relaxation and search for lower states, in the DFT code, 2 runs (145 atoms): 347 to 686 s each on 8 vCPUs (AMD EPYC 9755, Intel Xeon)."]}